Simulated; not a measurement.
{"material": "perovskite CaTiO₃ with 4 Hf for Ti in 8 formula units, with its cations in a quasi-random order, stress-free", "wanted": "its energy against competing phases", "series": ["perovskite ATiO₃ with 4 Hf for Ti in 8 formula units, with its cations in a quasi-random order, stress-free: A changes", "perovskite CaTiO₃ with 4 M for Ti in 8 formula units, with its cations in a quasi-random order, stress-free: M changes", "perovskite CaTiO₃ with n times 1 Hf for Ti, with its cations in a quasi-random order, stress-free: the share changes"], "method": "Plane-wave PAW DFT in VASP 6.6.1 (a patched build, r10), at 0 K and without spin, in a neutral periodic cell, Ca₈Ti₄Hf₄O₂₄. It has a cutoff of 600 eV, mostly the GW potentials, a correction for Pulay stress, and 8 k-points, moved a quarter of a step off Γ. Its cations' order is the one in that cell whose pair correlations are nearest to a random alloy's. The learned potential PET-MAD searched for distortions from 34 shaken starts, and PBEsol relaxed its lowest 3 minima and went on from the lowest. As the cell repeats, its added Hf atoms form an endless network of sites under 4 Å apart. Each functional relaxed the atoms and the lattice itself, and went on downhill wherever a vibration at Γ was unstable, alone or with a strain, whose stiffness was taken from the learned potential. So only distortions with this cell's period were tried. Each other phase has its own search and relaxations, in a cell and on a k-mesh of its own. HSE06's energies are for the r²SCAN+rVV10 structures, as PBEsol's on a fine k-mesh plus the hybrid's change from it on a coarse one.", "definitions": "A formula unit is that of the undoped host, CaTiO₃, with its share of any added or missing atoms. Energies have no zero-point or thermal part, and no surfaces. A cell's framework is the bonds of the cations on Ti's sites, up to 1.3 times each one's mean length. The cell counts as its phase while it keeps most of the ideal framework's bonds, gains few others, and keeps roughly its shape, so it may be tilted, distorted, or rebuilt around a dopant. Coordinations are Hoppe's effective ones. Other compounds of these elements, which weren't tried, may lie lower.", "known_errors": ["These energies have no check against measurements for such oxides.", "In four cases, finer k-meshes moved these energies by up to 1.5 meV per formula unit (6% of that difference), and HSE06's by up to 4 meV (1% of that one).", "A doped cell is one arrangement, and not an average over them. So the arrangement, and the cell's shape, can decide the sign of a change, and of a trend with the share.", "The learned potential slightly favours polar forms. Of the first 135 cells that were searched again from another seed, two ended lower, by 1 and 4 meV per formula unit. "], "a_formula_unit_could_split_into": {"perovskite CaTiO₃": 0.5, "perovskite CaHfO₃": 0.5}, "its energy over the compounds into which it could split, in meV per formula unit": {"r²SCAN+rVV10": 77.7, "PBEsol": 74.1, "LDA": 83.8, "HSE06": 76.4, "methods_agree_on_the_sign": "yes"}, "each_phase_in_r²SCAN+rVV10": {"perovskite": {"space_group": "P1", "a_b_c_A": [3.911, 3.896, 3.899], "volume_per_formula_unit_A3": 59.38, "mean_bond_A_and_coordination": {"Ca": [2.447, 6.9], "Ti": [1.955, 5.5], "Hf": [2.063, 6.0]}, "framework's_bonds": {"ideal": 48, "lost": 0, "new": 0}, "largest_shift_from_an_ideal_site_A": 0.66, "HSE06_gap_eV": 4.55}, "perovskite CaTiO₃": {"space_group": "Pnma", "a_b_c_A": [3.813, 3.813, 3.802], "volume_per_formula_unit_A3": 55.25, "mean_bond_A_and_coordination": {"Ca": [2.462, 7.7], "Ti": [1.953, 6.0]}, "framework's_bonds": {"ideal": 24, "lost": 0, "new": 0}, "largest_shift_from_an_ideal_site_A": 0.44, "HSE06_gap_eV": 3.97}, "perovskite CaHfO₃": {"space_group": "Pnma", "a_b_c_A": [3.98, 3.98, 3.971], "volume_per_formula_unit_A3": 62.87, "mean_bond_A_and_coordination": {"Ca": [2.443, 6.4], "Hf": [2.079, 6.0]}, "framework's_bonds": {"ideal": 24, "lost": 0, "new": 0}, "largest_shift_from_an_ideal_site_A": 0.62, "HSE06_gap_eV": 6.17}}, "run_times": ["a search with the learned potential PET-MAD, 3 runs (20 to 40 atoms): 56 to 224 s each on 16 vCPUs (AMD EPYC, Intel Xeon).", "PBEsol relaxation in VASP, 4 runs (40 atoms): 171 to 557 s each on 32 vCPUs (AMD EPYC, Intel Xeon).", "PBEsol forces on displaced atoms in VASP, 13 runs (40 atoms): 1,115 to 2,624 s each on 32 vCPUs (AMD EPYC, Intel Xeon).", "r²SCAN+rVV10 relaxation in VASP (40 atoms): 1,192 s on 32 vCPUs (AMD EPYC).", "PBEsol permittivity and Born charges by perturbation theory in VASP, 2 runs (40 atoms): 1,599 to 2,503 s each on 32 vCPUs (AMD EPYC, Intel Xeon).", "r²SCAN+rVV10 forces on displaced atoms in VASP, 9 runs (40 atoms): 668 to 1,268 s each on 32 vCPUs (AMD EPYC, Intel Xeon).", "r²SCAN+rVV10 relaxation under constant forces in VASP, 2 runs (40 atoms): 1,416 to 1,821 s each on 32 vCPUs (AMD EPYC).", "r²SCAN+rVV10 levels on a fine mesh in VASP (40 atoms): 925 s on 32 vCPUs (AMD EPYC).", "PBEsol relaxation under constant forces in VASP, 2 runs (40 atoms): 408 to 412 s each on 32 vCPUs (AMD EPYC).", "PBEsol levels on a fine mesh in VASP, 2 runs (40 atoms): 336 to 551 s each on 32 vCPUs (AMD EPYC, Intel Xeon).", "LDA relaxation in VASP (40 atoms): 511 s on 32 vCPUs (AMD EPYC).", "LDA forces on displaced atoms in VASP, 4 runs (40 atoms): 530 to 1,440 s each on 32 vCPUs (AMD EPYC).", "LDA permittivity and Born charges by perturbation theory in VASP (40 atoms): 1,523 s on 32 vCPUs (AMD EPYC).", "LDA relaxation under constant forces in VASP, 2 runs (40 atoms): 229 to 274 s each on 32 vCPUs (Intel Xeon).", "LDA levels on a fine mesh in VASP (40 atoms): 477 s on 32 vCPUs (AMD EPYC).", "HSE06 single point in VASP, 3 runs (20 to 40 atoms): 391 to 1,469 s each on 32 vCPUs (AMD EPYC).", "dielectric-dependent hybrid single point in VASP (40 atoms): 2,013 s on 32 vCPUs (AMD EPYC).", "PBEsol relaxation in VASP, 4 runs (20 atoms): 103 to 194 s each on 16 vCPUs (AMD EPYC, Intel Xeon).", "PBEsol forces on displaced atoms in VASP, 4 runs (20 atoms): 459 to 638 s each on 16 vCPUs (AMD EPYC, Intel Xeon).", "r²SCAN+rVV10 relaxation in VASP, 2 runs (20 atoms): 630 to 703 s each on 16 vCPUs (AMD EPYC).", "PBEsol permittivity and Born charges by perturbation theory in VASP, 2 runs (20 atoms): 519 to 872 s each on 16 vCPUs (AMD EPYC).", "r²SCAN+rVV10 forces on displaced atoms in VASP, 5 runs (20 atoms): 498 to 1,066 s each on 16 vCPUs (AMD EPYC, Intel Xeon).", "LDA relaxation in VASP, 2 runs (20 atoms): 141 to 231 s each on 16 vCPUs (AMD EPYC).", "LDA forces on displaced atoms in VASP, 4 runs (20 atoms): 151 to 623 s each on 16 vCPUs (AMD EPYC).", "PBEsol levels on a fine mesh in VASP, 2 runs (20 atoms): 107 to 204 s each on 16 vCPUs (AMD EPYC, Intel Xeon)."]}